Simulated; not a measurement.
{"property": "nucleation of a metal on a surface: a small cluster, flat against heaped", "metal": "Ni", "atoms": 2, "substrate": "a free monolayer of MoS₂, with one top S in 16 missing", "series": ["Ni clusters on a free monolayer of MoS₂, with one top S in 16 missing, by the number of atoms", "Clusters of 2 atoms on a free monolayer of MoS₂, with one top S in 16 missing, by the metal", "Clusters of 2 Ni atoms, by the substrate"], "slab": "The sheet has the bulk crystal's lattice, and one atom is held so that it can't drift. Its cell has 47 atoms.", "method": "Plane-wave PAW DFT, with a dipole correction, a 2×2 k-mesh and 0.03 eV of Gaussian smearing, from which the energies are extrapolated to none. r²SCAN+rVV10 (cutoff 510 eV) chose the structures. PBEsol (420 eV) and rev-vdW-DF2 (420 eV) relaxed those again wherever they give a value, with no wider search. All are on r²SCAN+rVV10's lattice. HSE06+D3(BJ) (420 eV) gives single points on r²SCAN+rVV10's structures. In the DFT code each final energy had a search for lower electronic states with collinear spins, which doesn't try every magnetic order. There is no spin–orbit, zero-point or thermal term, and no vibrations were calculated. The free atom is in each method's lowest state, which needn't be the real atom's.", "search": "The learned potentials PET-MAD-S v1.6.0 and PET-OMat-S v1.0.0 (with D3) and a third one relaxed 350 random, grown and altered starts, and any that split or came within 4.3 Å of its periodic image was dropped. r²SCAN+rVV10 at 450 eV on a 1×1 k-mesh shifted off Γ began to relax 15 of their low structures, and went on with 7, of which 4 had the full settings. A potential also chose some of the relaxations' steps, but every structure here ends on DFT's own forces (at most 0.06 eV/Å, or 0.08 in the other relaxed methods).", "definitions": "A cluster is heaped if an atom sits on top of others, or stands over 1.2 Å above one and clearly further from the slab, so an upright one counts. Any other is called flat, and can be tilted, puckered or even three-dimensional. Either may be a saddle. One under which a bond of the slab has parted counts apart, as reacted. Reactions, alloying and defects weren't searched for. But for their difference, the energies are of the lower of flat and heaped, and a positive binding is a gain.", "known_errors": "This method missed our own marks against measurements. In r²SCAN+rVV10, dimers' binding on metals had a median error of 47% (0.09 eV; always guessing the measured median gives 34%), too strong in 6 of 14, with the right sign in 10 of 11 changes over 0.1 eV. Lone atoms' binding, nearly all on metals, had a median error of 26% (0.53 eV; always guessing the measured median gives 15%), too strong in 21 of 26, with the right sign in 48 of 62 changes over 0.1 eV. Whether the flat cluster of six is the lower gave the observed wetting in 50 of 59 pairs, and wrongly said 'wets' in 9 and 'does not wet' in 0, while guessing that metals alone are wetted gets 50. No nitride, silica or passivated face was among these. A search of twice the effort from another seed, on 25 random pairs of this sort, ended over 0.1 eV lower for 8 of 129 structures and as much higher for 1 (by at most 1.2 eV, or 11% of that one's binding against free atoms). It found 6 forms that the first hadn't, and missed 3. With a denser mesh (and a metal one layer thicker) or a wider sheet, the binding per atom of 12 clusters of four against free atoms moved by at most 0.09 eV (2%). Heaped less flat moved by at most 0.11 eV (10% of its mean size), but for one case whose new search missed the lowest heap, by 2.0 eV.", "doubts": ["The lone adatom sits in the cell's one vacancy, so a binding against lone adatoms or smaller clusters sets one cluster on one vacancy against parts that each have their own. It's far weaker than the binding of an atom that arrives over the perfect sheet, and a negative value doesn't mean that the atoms repel.", "Some of these results are doubtful; see the notes after them."], "energies_eV": {"heaped less flat, for the whole cluster (positive if flat is lower)": {"r²SCAN+rVV10": 2.35, "rev-vdW-DF2": 2.65, "HSE06+D3(BJ)": 2.04}, "binding per atom, against lone adatoms": {"r²SCAN+rVV10": -0.53, "PBEsol": -0.39, "rev-vdW-DF2": -0.56, "HSE06+D3(BJ)": -0.84}, "binding of the last atom, against a lone adatom": {"r²SCAN+rVV10": -1.06, "PBEsol": -0.78, "rev-vdW-DF2": -1.11, "HSE06+D3(BJ)": -1.68}, "energy per atom over the bulk metal": {"r²SCAN+rVV10": 1.18, "PBEsol": 0.98, "rev-vdW-DF2": 1.03}, "binding per atom, against free atoms": {"r²SCAN+rVV10": 3.67, "PBEsol": 4.48, "rev-vdW-DF2": 3.85, "HSE06+D3(BJ)": 2.91}}, "agreement_on_the_sign": {"heaped less flat, for the whole cluster (positive if flat is lower)": "all 3 methods agree", "binding per atom, against lone adatoms": "all 4 methods agree"}, "changes_of_form": ["In PBEsol the heaped cluster became flat."], "structures_in_r²SCAN+rVV10": {"surface_cell_ang": [[12.69, 0.0], [-6.35, 10.99]], "flat": {"shape": "a line", "raised_atoms": 0, "distances_between_neighbours_ang": [2.26], "each_atom's_nearest_in_the_slab_ang": ["S 2.17, S 2.19", "S 2.17, S 2.19"], "heights_over_the_clean_slab's_highest_atom_but_H_ang": [0.33, 0.33], "largest_move_of_a_slab_atom_but_H_ang": 0.15, "bader_charge_e": 0.2, "atoms'_Hirshfeld_moments_muB": [0.0, 0.0], "moment_of_the_cell_muB": 0.0, "highest_filled_and_lowest_empty_level_on_the_mesh_from_the_vacuum_eV": [-5.27, -4.55], "binding_within_the_cluster_lifted_off_and_frozen_eV": 1.97, "binding_of_that_frozen_cluster_to_the_slab_eV": 5.36, "distance_to_its_periodic_image_ang": 10.4, "atoms_from_its_middle_ang": ["Ni 1.13 0.00 0.00", "Ni -1.13 0.00 0.00"], "nearest_slab_atoms_ang": ["S -3.18 0.66 -0.30", "S 3.18 0.66 -0.30", "S -1.58 -2.11 -0.33", "S 1.58 -2.11 -0.33", "Mo 1.62 1.53 -1.94", "Mo -1.62 1.53 -1.94", "Mo 0.00 -1.27 -1.96", "Mo -3.17 -1.18 -1.89", "Mo 3.17 -1.18 -1.89", "S 1.57 3.34 -0.36", "S -1.57 3.34 -0.36"]}, "heaped": {"shape": "a line", "raised_atoms": 1, "distances_between_neighbours_ang": [2.18], "each_atom's_nearest_in_the_slab_ang": ["S 3.64", "S 2.16, S 2.17, S 2.18"], "heights_over_the_clean_slab's_highest_atom_but_H_ang": [3.24, 1.07], "largest_move_of_a_slab_atom_but_H_ang": 0.1, "bader_charge_e": 0.35, "atoms'_Hirshfeld_moments_muB": [1.6, 0.4], "moment_of_the_cell_muB": 2.0, "highest_filled_and_lowest_empty_level_on_the_mesh_from_the_vacuum_eV": [-5.04, -4.49], "binding_within_the_cluster_lifted_off_and_frozen_eV": 2.07, "binding_of_that_frozen_cluster_to_the_slab_eV": 2.92, "distance_to_its_periodic_image_ang": 12.7, "atoms_from_its_middle_ang": ["Ni -0.02 0.09 1.09", "Ni 0.02 -0.09 -1.09"], "nearest_slab_atoms_ang": ["S -0.03 1.80 -2.13", "S -1.62 -1.11 -2.09", "S 1.65 -1.11 -2.10", "Mo 0.01 -0.17 -3.69"]}}, "states_in_HSE06+D3(BJ)": {"flat": {"moment_of_the_cell_muB": 0.0, "highest_filled_and_lowest_empty_level_on_the_mesh_from_the_vacuum_eV": [-5.28, -4.15]}, "heaped": {"moment_of_the_cell_muB": 2.0, "highest_filled_and_lowest_empty_level_on_the_mesh_from_the_vacuum_eV": [-5.11, -4.25]}, "clean slab": {"band_edges_from_the_vacuum_on_a_3x3_mesh_through_Gamma_eV": [-6.25, -4.62]}, "D3's_part_of_heaped_less_flat_which_can_jump_with_coordination_eV": 0.34}, "lone_adatom": {"binding_against_the_free_atom_eV": {"r²SCAN+rVV10": 4.2, "PBEsol": 4.87, "rev-vdW-DF2": 4.41, "HSE06+D3(BJ)": 3.75}, "in_r²SCAN+rVV10": {"each_atom's_nearest_in_the_slab_ang": ["Mo 2.48, Mo 2.48, Mo 2.48"], "heights_over_the_clean_slab's_highest_atom_but_H_ang": [0.05], "largest_move_of_a_slab_atom_but_H_ang": 0.07, "bader_charge_e": 0.01, "atoms'_Hirshfeld_moments_muB": [0.0], "moment_of_the_cell_muB": 0.0, "highest_filled_and_lowest_empty_level_on_the_mesh_from_the_vacuum_eV": [-5.84, -4.51]}}, "free_atom's_unpaired_electrons": {"r²SCAN+rVV10": 2.0, "PBEsol": 2.0, "rev-vdW-DF2": 2.0, "HSE06+D3(BJ)": 2.0}, "bulk_metal_cohesive_energy_eV": {"r²SCAN+rVV10": 4.85, "PBEsol": 5.46, "rev-vdW-DF2": 4.88}, "clean_slab_in_r²SCAN+rVV10": {"band_edges_from_the_vacuum_on_a_3x3_mesh_through_Gamma_eV": [-6.02, -4.85]}, "notes_on_the_results": {"doubts": ["Only the flat cluster has an atom in the vacancy, so heaped less flat is largely the vacancy's binding, and not a preference of shape.", "The program questioned the state or energy of the free atom in rev-vdW-DF2 (unfinished_search)."]}, "run_times": ["relaxations with a learned potential, and not DFT, 6 runs (48 to 49 atoms): 1 to 8 s each on one shared H100.", "search for a cluster's structures on the learned potential PET-MAD-S v1.6.0, 2 runs (48 to 49 atoms): 92 to 308 s each on 8 vCPUs (AMD EPYC).", "search for a cluster's structures on the learned potential PET-OMat-S v1.0.0, 2 runs (48 to 49 atoms): 85 to 173 s each on 8 vCPUs (AMD EPYC).", "r²SCAN+rVV10 points of a first look at a cluster, in the DFT code, 15 runs (48 to 49 atoms): 106 to 639 s each on 8 vCPUs (AMD EPYC, AMD EPYC 9755, Intel Xeon).", "r²SCAN+rVV10 points of a first look at a cluster (first steps chosen on PET-MAD-S v1.6.0, corrected to them), in the DFT code, 5 runs (48 to 49 atoms): 135 to 266 s each on 8 vCPUs (AMD EPYC 9755, Intel Xeon).", "r²SCAN+rVV10 points of a first look at a cluster (first steps chosen on PET-OMat-S v1.0.0, corrected to them), in the DFT code, 3 runs (48 to 49 atoms): 147 to 229 s each on 8 vCPUs (AMD EPYC 9755, Intel Xeon).", "r²SCAN+rVV10 points that relax a cluster (first steps chosen on PET-MAD-S v1.6.0, corrected to them), in the DFT code, 3 runs (48 to 49 atoms): 23 to 99 s each on 8 vCPUs (AMD EPYC 9755).", "r²SCAN+rVV10 points that relax a cluster, in the DFT code, 4 runs (49 atoms): 21 to 376 s each on 8 vCPUs (AMD EPYC 9755, Intel Xeon).", "r²SCAN+rVV10 points that relax a cluster (first steps chosen on PET-OMat-S v1.0.0, corrected to them), in the DFT code (49 atoms): 314 s on 8 vCPUs (Intel Xeon).", "r²SCAN+rVV10 points that relax a cluster, with the search for lower states (first steps chosen on PET-MAD-S v1.6.0, corrected to them), in the DFT code, 3 runs (48 to 49 atoms): 310 to 867 s each on 16 vCPUs (AMD EPYC 9755, Intel Xeon, Intel Xeon 6975P-C).", "r²SCAN+rVV10 points that relax a cluster, with the search for lower states, in the DFT code, 2 runs (49 atoms): 584 to 709 s each on 16 vCPUs (AMD EPYC 9755, Intel Xeon).", "PBEsol points that relax a cluster, with the search for lower states (first steps chosen on PET-MAD-S v1.6.0, corrected to them), in the DFT code, 3 runs (48 to 49 atoms): 82 to 742 s each on 16 vCPUs (AMD EPYC, Intel Xeon, Intel Xeon 6975P-C).", "rev-vdW-DF2 points that relax a cluster, with the search for lower states (first steps chosen on PET-MAD-S v1.6.0, corrected to them), in the DFT code, 3 runs (48 to 49 atoms): 150 to 416 s each on 16 vCPUs (AMD EPYC 9755, Intel Xeon).", "HSE06+D3(BJ) single point of a cluster on its slab, with the search for lower states, in the DFT code (49 atoms): 105 s on one H100.", "r²SCAN+rVV10 single points of a cluster lifted off its slab, with the search for lower states, in the DFT code, 2 runs (2 atoms): 221 to 1,308 s each on 8 vCPUs (AMD EPYC 9755, Intel Xeon).", "HSE06+D3(BJ) single point of a cluster on its slab, with the search for lower states, in the DFT code, 2 runs (48 to 49 atoms): 2,505 to 4,409 s each on 32 vCPUs (AMD EPYC 9755, Intel Xeon).", "r²SCAN+rVV10 relaxation of a clean slab (47 atoms): 125 s on 16 vCPUs (AMD EPYC).", "test of whether clusters break a slab's bonds, on the learned potential PET-MAD-S v1.6.0 (51 atoms): 146 s on 4 vCPUs (AMD EPYC).", "test of whether clusters break a slab's bonds, on the learned potential PET-OMat-S v1.0.0 (51 atoms): 94 s on 4 vCPUs (AMD EPYC).", "drawing of a cluster's random starts, 14 runs (48 to 53 atoms): 3 to 5 s each on 4 vCPUs (AMD EPYC, Intel Xeon).", "PBEsol relaxation of a clean slab, 2 runs (47 atoms): 14 to 40 s each on 16 vCPUs (AMD EPYC).", "rev-vdW-DF2 relaxation of a clean slab, 2 runs (47 atoms): 23 to 50 s each on 16 vCPUs (AMD EPYC).", "r²SCAN+rVV10 single point of a clean slab, with the search for lower states, in the DFT code (47 atoms): 149 s on 16 vCPUs (AMD EPYC).", "r²SCAN+rVV10 states of a free atom in the DFT code (1 atoms): 150 s on 8 vCPUs (AMD EPYC).", "r²SCAN+rVV10 relaxation of a bulk metal in the DFT code (1 atoms): 9 s on 8 vCPUs (AMD EPYC).", "r²SCAN+rVV10 single point of a clean slab, for its band edges, in the DFT code (47 atoms): 10 s on one H200.", "PBEsol single point of a clean slab, with the search for lower states, in the DFT code (47 atoms): 35 s on 16 vCPUs (AMD EPYC).", "PBEsol states of a free atom in the DFT code (1 atoms): 58 s on 8 vCPUs (AMD EPYC).", "PBEsol relaxation of a bulk metal in the DFT code (1 atoms): 9 s on 8 vCPUs (AMD EPYC).", "rev-vdW-DF2 single point of a clean slab, with the search for lower states, in the DFT code (47 atoms): 39 s on 16 vCPUs (AMD EPYC).", "rev-vdW-DF2 states of a free atom in the DFT code (1 atoms): 288 s on 8 vCPUs (AMD EPYC).", "rev-vdW-DF2 relaxation of a bulk metal in the DFT code (1 atoms): 9 s on 8 vCPUs (AMD EPYC).", "HSE06+D3(BJ) single point of a clean slab, with the search for lower states, in the DFT code (47 atoms): 30 s on one H100.", "HSE06+D3(BJ) states of a free atom in the DFT code (1 atoms): 130 s on 8 vCPUs (AMD EPYC).", "HSE06+D3(BJ) single point of a clean slab, for its band edges, in the DFT code (47 atoms): 10 s on one H100."]}